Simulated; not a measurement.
{"material": "Fm-3m BaF₂(111) on F-43m SiGe(110)", "family": "junctions of semiconductors and insulators", "design": {"substrate": "SiGe", "film": "BaF2", "fit": 1}, "method": "One abrupt interface between two stoichiometric slabs in vacuum, at 0 K, with the film strained to the substrate. Indices are on the axes of each space group's standard setting. Each crystal was relaxed beforehand in r²SCAN+rVV10 in VASP. The learned potential PET-MAD ranked its faces and endings, and with D3 chose the arrangement, and but for magnetic metals and some other magnets set the film's thinning and inner displacements and each slab's far face, which DFT holds as they are. r²SCAN+rVV10 in our DFT code (PAW, 480 eV, dipole correction) relaxed up to 6 Å on each side of the interface, and the same atoms of each slab alone, for up to three pairs of endings. The values are those of the pair with the highest work of separation less the cost of its two cuts, which is the potential's less what the bare slabs gain in DFT. Band edges are those of the unstrained bulk crystals in HSE06, plus any spin–orbit shift from r²SCAN in VASP, lined up by the atoms' potentials in each slab's middle, and followed to the interface along any field there.", "check_against_measurements": {"summary": "The valence offsets were compared with published measurements on 103 pairs, whatever face was measured, and the conduction offsets on 40, many of them derived from measured gaps. They were 0.91 and 0.93 eV off (root mean square). Half of the valence offsets were within 0.38 eV, but 19 missed by over 1 eV, and the worst by 3.9 eV. Sorted afterwards, those with a face that is said to be made neutral by a partly filled plane, or with a warning of a field, did no better than predicting no change, and those with a gap of over 6 eV were about 1.2 eV off. The work and the dipole are unchecked. About a fifth of the library was added after this comparison: most of its magnets, ordered alloys and semimetals, every crystal of over 24 atoms, and those with Pr, Nd or a noble gas.", "properties": {"valence offset": {"bar": "missed, with a mean error in a change of 0.92 eV, against a bar of 0.35 and 1.76 for predicting no change", "least_change_taken_as_resolved": "0.95 eV"}, "conduction offset": {"bar": "missed, with a mean error in a change of 0.70 eV, against a bar of 0.35 and 1.42 for predicting no change", "least_change_taken_as_resolved": "0.95 eV"}}}, "known_limit": "Our DFT code often warns that a k-mesh, which is shifted off Γ, lacks the crystal's symmetry. For 107 bulk crystals with that warning, the HSE06 gaps were within 0.1 eV of VASP's. Its effect on the slabs is untested.", "warnings": ["Nothing tests how far the two crystals would react in time, or whether this interface could be grown. Other faces, endings or oxygen contents can give very different values."], "caution": "Some of these results are doubtful; see the notes after them.", "substrate": {"formula": "SiGe", "space_group": "F-43m", "lattice_lengths_A": [5.53, 5.53, 5.53], "face": "(110)", "cells_in_the_ending": 1, "outer_planes_before_relaxing": "SiGe, SiGe at 2.0 Å", "on_the_relaxed_bare_face": "each element's outermost atom lies at a depth of 0.0 Å for Ge and 0.8 Å for Si", "hse06_gap_eV": 1.01, "r2scan_rvv10_gap_without_spin_orbit_coupling_eV": 0.72, "spin_orbit_coupling_included": true, "bare_ionisation_energy_eV": 5.16, "bare_electron_affinity_eV": 4.15}, "film": {"formula": "BaF2", "space_group": "Fm-3m", "lattice_lengths_A": [6.155, 6.155, 6.155], "face": "(111)", "cells_in_the_ending": 1, "outer_planes_before_relaxing": "F, Ba at 0.9 Å, F at 1.8 Å", "on_the_relaxed_bare_face": "each element's outermost atom lies at a depth of 0.0 Å for F and 0.7 Å for Ba", "note": "The lattice lengths are the unstrained crystal's, and the bare levels the strained film's.", "hse06_gap_eV": 8.84, "r2scan_rvv10_gap_without_spin_orbit_coupling_eV": 7.31, "spin_orbit_coupling_included": true, "bare_ionisation_energy_eV": 8.77, "bare_electron_affinity_eV": -0.06}, "fit": "5 cells of BaF₂(111) on 4 of SiGe(110), with [1-21] along [1-10], in 86.5 Å² and 194 atoms; the film is strained by +3.8% and +1.7% in the plane and −2.1% along its normal", "values": {"valence_offset_eV": -5.39, "conduction_offset_eV": 2.44, "work_of_separation_J_per_m2": 0.74, "shortest_distance_across_A": 1.69, "interface_dipole_eV": -1.77, "alignment": "straddling (type I), with the lower conduction edge in SiGe and the higher valence edge in SiGe"}, "standard_errors": {}, "definitions": {"valence_offset_eV": "The film's valence edge less the substrate's.", "conduction_offset_eV": "The film's conduction edge less the substrate's.", "work_of_separation_J_per_m2": "The energy to part the interface into two relaxed slabs, with the film still strained.", "shortest_distance_across_A": "The shortest distance between an atom of the substrate and one of the film.", "interface_dipole_eV": "How far joining raises the film's levels against the substrate's, from where a common vacuum level puts them."}, "search": ["the learned potential PET-MAD, with D3's dispersion, relaxed 32 placings, and has a work of separation of 0.79 J/m² for this one", "SiGe ends, before relaxing and in one cell of its face, in SiGe, SiGe at 2.0 Å", "BaF₂ ends, before relaxing and in one cell of its face, in F, Ba at 0.9 Å, F at 1.8 Å", "the far face of SiGe, away from the interface, is capped with hydrogen, which the count of atoms includes"], "other_endings": [], "bonding": "shortest distance across 1.69 Å (F–Si, the film's atom first); contacts within 1.17 times their covalent radii and 0.7 Å of both atoms' shortest: F–Si 2.3 per nm² at 1.69–1.70 Å, Ba–Ge 5.8 per nm² at 3.28–3.80 Å", "structure": {"cell_A": [[-7.821, 0.0, 0.0], [-3.911, -11.061, 0.0], [0.0, 0.0, 57.6]], "symbols": "Ge Si Ge Si Ge Si Ge Si Ge Si Ge Si Ge Si Ge Si Ge Si Ge Si Ge Si Ge Si H H Ge Si Ge Si Ge Si Ge Si Ge Si Ge Si Ge Si Ge Si Ge Si Ge Si Ge Si Ge Si H H Ge Si Ge Si Ge Si Ge Si Ge Si Ge Si Ge Si Ge Si Ge Si Ge Si Ge Si Ge Si H H Ge Si Ge Si Ge Si Ge Si Ge Si Ge Si Ge Si Ge Si Ge Si Ge Si Ge Si Ge Si H H F Ba F F Ba F F Ba F F Ba F F Ba F F Ba F F Ba F F Ba F F Ba F F Ba F F Ba F F Ba F F Ba F F Ba F F Ba F F Ba F F Ba F F Ba F F Ba F F Ba F F Ba F F Ba F F Ba F F Ba F F Ba F F Ba F F Ba F F Ba F F Ba F F Ba F", "substrate_atoms": 104, "positions_from_the_learned_potential_A": [[-5.86, -2.78, 8.01], [-3.9, -4.13, 7.99], [-7.81, -5.53, 9.93], [-5.86, -1.38, 9.93], [-5.86, -2.76, 11.88], [-7.82, -4.15, 11.88], [-7.82, -5.53, 13.84], [-5.87, -1.38, 13.84], [-5.87, -2.77, 15.79], [-7.82, -4.15, 15.79], [-7.82, -0.0, 17.75], [-5.87, -1.38, 17.75], [-5.87, -2.77, 19.7], [-7.82, -4.15, 19.7], [-7.82, -5.53, 21.66], [-5.87, -1.38, 21.66], [-5.87, -2.77, 23.61], [-7.82, -4.15, 23.61], [-7.82, -5.52, 25.59], [-5.87, -1.37, 25.56], [-5.88, -2.78, 27.49], [-7.82, -4.19, 27.6], [-7.82, -5.41, 29.68], [-5.89, -1.28, 29.34], [-5.86, -1.89, 6.76], [-3.9, -5.01, 6.79], [-1.95, -2.78, 8.01], [-7.81, -4.13, 7.99], [-3.9, -5.53, 9.93], [-1.95, -1.38, 9.93], [-1.95, -2.76, 11.88], [-3.91, -4.15, 11.88], [-3.91, -5.53, 13.84], [-1.96, -1.38, 13.84], [-1.96, -2.77, 15.79], [-3.91, -4.15, 15.79], [-3.91, -0.0, 17.75], [-1.96, -1.38, 17.75], [-1.96, -2.77, 19.7], [-3.91, -4.15, 19.7], [-3.91, -5.53, 21.66], [-1.96, -1.38, 21.66], [-1.96, -2.77, 23.61], [-3.91, -4.15, 23.61], [-3.92, -5.54, 25.58], [-1.96, -1.38, 25.58], [-1.97, -2.81, 27.53], [-3.94, -4.17, 27.56], [-3.91, -5.28, 29.68], [-1.98, -1.03, 29.11], [-1.95, -1.89, 6.76], [-7.81, -5.01, 6.79], [-5.86, -8.31, 8.01], [-3.9, -9.66, 7.99], [-7.81, -11.06, 9.93], [-5.86, -6.91, 9.93], [-5.86, -8.29, 11.88], [-7.82, -9.68, 11.88], [-3.91, 0.0, 13.84], [-5.87, -6.91, 13.84], [-5.87, -8.3, 15.79], [-7.82, -9.68, 15.79], [-7.82, -5.53, 17.75], [-5.87, -6.91, 17.75], [-5.87, -8.3, 19.7], [-7.82, -9.68, 19.7], [-3.91, 0.0, 21.66], [-5.87, -6.91, 21.66], [-5.87, -8.3, 23.61], [-7.82, -9.68, 23.61], [-7.82, -11.04, 25.6], [-5.88, -6.92, 25.58], [-5.87, -8.34, 27.52], [-7.84, -9.72, 27.64], [-7.87, -10.92, 29.75], [-5.85, -6.55, 29.09], [-5.86, -7.42, 6.76], [-3.9, -10.54, 6.79], [-9.77, -8.31, 8.01], [-7.81, -9.66, 7.99], [-11.72, -11.06, 9.93], [-9.77, -6.91, 9.93], [-9.77, -8.29, 11.88], [-3.91, -9.68, 11.88], [0.0, 0.0, 13.84], [-9.78, -6.91, 13.84], [-9.78, -8.3, 15.79], [-3.91, -9.68, 15.79], [-3.91, -5.53, 17.75], [-9.78, -6.91, 17.75], [-9.78, -8.3, 19.7], [-3.91, -9.68, 19.7], [0.0, 0.0, 21.66], [-9.78, -6.91, 21.66], [-9.78, -8.3, 23.61], [-3.91, -9.68, 23.61], [-3.91, -11.05, 25.57], [-9.77, -6.91, 25.58], [-9.78, -8.29, 27.53], [-3.9, -9.69, 27.54], [-3.9, -10.91, 29.57], [-9.82, -6.74, 29.36], [-9.77, -7.42, 6.76], [-7.81, -10.54, 6.79], [-4.17, -2.03, 50.84], [-5.48, -4.25, 50.1], [-6.79, -2.03, 49.25], [-5.47, -4.24, 47.49], [-6.79, -2.03, 46.63], [-4.19, -2.03, 45.78], [-6.78, -2.03, 43.98], [-4.18, -2.03, 43.14], [-5.49, -4.24, 42.31], [-4.17, -2.03, 40.5], [-5.48, -4.24, 39.67], [-6.79, -2.03, 38.83], [-5.48, -4.24, 37.02], [-6.75, -2.03, 36.19], [-4.11, -2.06, 35.33], [-6.66, -1.65, 33.5], [-4.05, -2.27, 32.74], [-5.43, -4.27, 33.4], [-8.08, -4.24, 50.84], [-9.39, -6.46, 50.1], [-2.88, -4.24, 49.25], [-9.38, -6.45, 47.49], [-2.88, -4.24, 46.63], [-8.1, -4.24, 45.78], [-2.87, -4.24, 43.98], [-8.09, -4.24, 43.14], [-9.4, -6.45, 42.31], [-8.08, -4.24, 40.5], [-9.39, -6.46, 39.67], [-2.88, -4.24, 38.83], [-9.39, -6.46, 37.02], [-2.88, -4.26, 36.19], [-8.09, -4.18, 35.38], [-2.59, -4.5, 33.44], [-7.89, -3.97, 32.78], [-9.86, -7.66, 30.78], [-8.08, -8.67, 50.84], [-9.39, -10.88, 50.1], [-10.7, -8.67, 49.25], [-9.38, -10.88, 47.49], [-10.7, -8.67, 46.63], [-8.1, -8.67, 45.78], [-10.69, -8.67, 43.98], [-8.09, -8.67, 43.14], [-9.4, -10.88, 42.31], [-8.08, -8.67, 40.5], [-9.39, -10.88, 39.67], [-10.7, -8.67, 38.83], [-9.39, -10.88, 37.02], [-10.7, -8.68, 36.23], [-8.1, -8.68, 35.3], [-10.66, -8.69, 33.5], [-8.11, -8.71, 32.69], [-5.96, -2.29, 30.68], [-4.17, -6.45, 50.84], [-5.48, -8.67, 50.1], [-6.79, -6.46, 49.25], [-5.47, -8.67, 47.49], [-6.79, -6.46, 46.63], [-4.19, -6.45, 45.78], [-6.78, -6.46, 43.98], [-4.18, -6.46, 43.14], [-5.49, -8.67, 42.31], [-4.17, -6.46, 40.5], [-5.48, -8.67, 39.67], [-6.79, -6.45, 38.83], [-5.48, -8.67, 37.02], [-6.81, -6.43, 36.19], [-4.21, -6.51, 35.38], [-7.1, -6.48, 33.44], [-4.34, -6.5, 32.83], [-5.61, -8.61, 32.14], [-4.17, -10.88, 50.84], [-1.57, -2.03, 50.1], [-6.79, -10.88, 49.25], [-1.56, -2.03, 47.49], [-6.79, -10.88, 46.63], [-4.19, -10.88, 45.78], [-6.78, -10.88, 43.98], [-4.18, -10.88, 43.14], [-1.58, -2.03, 42.31], [-4.17, -10.88, 40.5], [-1.57, -2.03, 39.67], [-6.79, -10.88, 38.83], [-1.57, -2.03, 37.02], [-6.81, -10.89, 36.24], [-4.24, -10.85, 35.41], [-7.02, -10.93, 33.53], [-4.45, -10.8, 32.83], [-1.57, -1.98, 32.06]], "relaxed_positions_A": [[-5.86, -2.78, 8.01], [-3.9, -4.13, 7.99], [-7.81, -5.53, 9.93], [-5.86, -1.38, 9.93], [-5.86, -2.76, 11.88], [-7.82, -4.15, 11.88], [-7.82, -5.53, 13.84], [-5.87, -1.38, 13.84], [-5.87, -2.77, 15.79], [-7.82, -4.15, 15.79], [-7.82, 0.0, 17.75], [-5.87, -1.38, 17.75], [-5.87, -2.77, 19.7], [-7.82, -4.15, 19.7], [-7.82, -5.53, 21.66], [-5.87, -1.38, 21.66], [-5.87, -2.77, 23.61], [-7.82, -4.15, 23.61], [-7.83, -5.52, 25.59], [-5.87, -1.37, 25.55], [-5.87, -2.77, 27.48], [-7.8, -4.16, 27.57], [-7.83, -5.4, 29.67], [-5.88, -1.28, 29.31], [-5.86, -1.89, 6.76], [-3.9, -5.01, 6.79], [-1.95, -2.78, 8.01], [-7.81, -4.13, 7.99], [-3.9, -5.53, 9.93], [-1.95, -1.38, 9.93], [-1.95, -2.76, 11.88], [-3.91, -4.15, 11.88], [-3.91, -5.53, 13.84], [-1.96, -1.38, 13.84], [-1.96, -2.77, 15.79], [-3.91, -4.15, 15.79], [-3.91, 0.0, 17.75], [-1.96, -1.38, 17.75], [-1.96, -2.77, 19.7], [-3.91, -4.15, 19.7], [-3.91, -5.53, 21.66], [-1.96, -1.38, 21.66], [-1.96, -2.77, 23.61], [-3.91, -4.15, 23.61], [-3.9, -5.54, 25.58], [-1.96, -1.38, 25.58], [-1.95, -2.8, 27.56], [-3.94, -4.15, 27.52], [-3.9, -5.26, 29.66], [-1.95, -0.99, 29.09], [-1.95, -1.89, 6.76], [-7.81, -5.01, 6.79], [-5.86, -8.31, 8.01], [-3.9, -9.66, 7.99], [-7.81, -11.06, 9.93], [-5.86, -6.91, 9.93], [-5.86, -8.29, 11.88], [-7.82, -9.68, 11.88], [-3.91, 0.0, 13.84], [-5.87, -6.91, 13.84], [-5.87, -8.3, 15.79], [-7.82, -9.68, 15.79], [-7.82, -5.53, 17.75], [-5.87, -6.91, 17.75], [-5.87, -8.3, 19.7], [-7.82, -9.68, 19.7], [-3.91, 0.0, 21.66], [-5.87, -6.91, 21.66], [-5.87, -8.3, 23.61], [-7.82, -9.68, 23.61], [-7.82, -11.04, 25.61], [-5.87, -6.9, 25.57], [-5.87, -8.33, 27.54], [-7.83, -9.71, 27.62], [-7.86, -10.91, 29.75], [-5.84, -6.52, 29.05], [-5.86, -7.42, 6.76], [-3.9, -10.54, 6.79], [-9.77, -8.31, 8.01], [-7.81, -9.66, 7.99], [-11.72, -11.06, 9.93], [-9.77, -6.91, 9.93], [-9.77, -8.29, 11.88], [-3.91, -9.68, 11.88], [0.0, 0.0, 13.84], [-9.78, -6.91, 13.84], [-9.78, -8.3, 15.79], [-3.91, -9.68, 15.79], [-3.91, -5.53, 17.75], [-9.78, -6.91, 17.75], [-9.78, -8.3, 19.7], [-3.91, -9.68, 19.7], [0.0, 0.0, 21.66], [-9.78, -6.91, 21.66], [-9.78, -8.3, 23.61], [-3.91, -9.68, 23.61], [-3.91, -11.05, 25.57], [-9.76, -6.93, 25.58], [-9.78, -8.3, 27.55], [-3.9, -9.68, 27.52], [-3.85, -10.88, 29.59], [-9.82, -6.73, 29.35], [-9.77, -7.42, 6.76], [-7.81, -10.54, 6.79], [-4.18, -2.0, 50.8], [-5.48, -4.22, 50.06], [-6.79, -2.0, 49.21], [-5.47, -4.21, 47.45], [-6.79, -2.0, 46.59], [-4.19, -2.0, 45.74], [-6.78, -2.0, 43.94], [-4.18, -2.0, 43.1], [-5.49, -4.21, 42.26], [-4.17, -2.0, 40.46], [-5.48, -4.21, 39.62], [-6.8, -2.0, 38.79], [-5.48, -4.22, 36.98], [-6.74, -2.0, 36.13], [-4.11, -2.02, 35.32], [-6.64, -1.61, 33.49], [-4.06, -2.24, 32.7], [-5.42, -4.24, 33.53], [-8.09, -4.21, 50.8], [-9.39, -6.43, 50.06], [-2.88, -4.21, 49.21], [-9.39, -6.42, 47.45], [-2.88, -4.21, 46.59], [-8.1, -4.21, 45.74], [-2.87, -4.22, 43.94], [-8.09, -4.21, 43.1], [-9.4, -6.43, 42.26], [-8.08, -4.22, 40.46], [-9.39, -6.43, 39.62], [-2.88, -4.21, 38.79], [-9.39, -6.43, 36.98], [-2.89, -4.24, 36.11], [-8.1, -4.14, 35.36], [-2.57, -4.48, 33.44], [-7.87, -3.93, 32.75], [-9.89, -7.58, 30.82], [-8.09, -8.64, 50.8], [-9.39, -10.85, 50.06], [-10.7, -8.64, 49.21], [-9.39, -10.85, 47.45], [-10.7, -8.64, 46.59], [-8.1, -8.64, 45.74], [-10.69, -8.64, 43.94], [-8.09, -8.64, 43.1], [-9.4, -10.85, 42.26], [-8.08, -8.64, 40.46], [-9.39, -10.85, 39.62], [-10.71, -8.64, 38.79], [-9.39, -10.85, 36.98], [-10.69, -8.65, 36.17], [-8.1, -8.64, 35.28], [-10.66, -8.65, 33.5], [-8.12, -8.66, 32.64], [-5.97, -2.25, 30.7], [-4.18, -6.42, 50.8], [-5.48, -8.64, 50.06], [-6.79, -6.43, 49.21], [-5.47, -8.64, 47.45], [-6.79, -6.43, 46.59], [-4.19, -6.43, 45.74], [-6.78, -6.43, 43.94], [-4.18, -6.43, 43.1], [-5.49, -8.64, 42.26], [-4.17, -6.43, 40.46], [-5.48, -8.64, 39.62], [-6.8, -6.43, 38.79], [-5.48, -8.64, 36.98], [-6.81, -6.39, 36.11], [-4.2, -6.5, 35.36], [-7.13, -6.44, 33.43], [-4.32, -6.46, 32.8], [-5.62, -8.57, 32.31], [-4.18, -10.85, 50.8], [-1.57, -2.0, 50.06], [-6.79, -10.85, 49.21], [-1.56, -2.0, 47.45], [-6.79, -10.85, 46.59], [-4.19, -10.85, 45.74], [-6.78, -10.85, 43.94], [-4.18, -10.85, 43.1], [-1.58, -2.0, 42.26], [-4.17, -10.85, 40.46], [-1.57, -2.0, 39.62], [-6.8, -10.85, 38.79], [-1.57, -2.0, 36.98], [-6.81, -10.85, 36.18], [-4.24, -10.83, 35.4], [-7.05, -10.9, 33.53], [-4.46, -10.77, 32.81], [-1.58, -1.96, 32.18]], "largest_force_eV_per_A": 0.076}, "notes_on_the_results": {"warnings": ["Alone, the slab of SiGe has states deep in its gap, as a face that isn't fully reconstructed does. Its bare levels, the dipole and the work may therefore be far from a real surface's, and so may the line-up where the crystals hardly bond.", "The joined cell has rearranged, moving an atom of F in BaF₂ by 2.7 Å, and another search could end elsewhere."]}, "run_times": ["structure search with the learned potential PET-MAD and D3 (194 atoms): 424 s on 16 vCPUs (AMD EPYC).", "r²SCAN+rVV10 potentials and edges of a bulk crystal in our DFT code, 2 runs (2 to 3 atoms): 3 to 10 s each on 16 vCPUs (AMD EPYC).", "HSE06 band edges of a bulk crystal in our DFT code, 2 runs (2 to 3 atoms): 4 to 6 s each on 16 vCPUs (AMD EPYC).", "r²SCAN+rVV10 relaxation of a slab in our DFT code, 3 runs (90 to 194 atoms): 38 to 662 s each on 16 vCPUs (AMD EPYC).", "r²SCAN+rVV10 single point of a slab in our DFT code, 3 runs (90 to 194 atoms): 71 to 259 s each on 16 vCPUs (AMD EPYC)."]}